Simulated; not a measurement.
{"title": "Ordered monolayers of R–SH (R = undec-10-enyl) on bare Ir(111)", "method": "Plane-wave PAW DFT in VASP 6.6.1, at 0 K with no vibrations. rev-vdW-DF2 relaxed the structures, and r²SCAN+rVV10, optB88-vdW and BEEF-vdW are single points on those. The three vdW-DFs use VASP's recommended PAW datasets at 500 eV, and r²SCAN+rVV10 harder ones at 600 eV. The single points have real-space projectors, a dipole correction and on a metal a finer mesh of k-points than the relaxations. Smearing is Gaussian, of 0.15 eV on a metal and otherwise 0.03, and energies are extrapolated to none. At each density, rigid molecules with extended chains were packed from random starts, the learned potential PET-MAD-S with D3 relaxed and varied the best of those, and DFT relaxed the lowest few. The free molecule is the lowest of up to four conformers, with its chain extended.", "known_errors": "This kind of calculation missed our marks against measured monolayers, each of which was compared at its measured density, or else at the one with the lowest energy per molecule. For 33 layers the change of work function was off by 0.5 to 0.6 eV (69 to 87%, by the functional), mostly too negative, which is about as poor as guessing one value. Only 8 of those were measured from a clean face, and there rev-vdW-DF2 was off by 0.4 eV (56%). The tilts of 22 were off by 23° (109%), mostly too large. The thicknesses of 13 were off by 18%, and the densities of 18 by 19%, both mostly too small. The energies are unchecked. A second, harder search of 55 random layers found a packing over 0.1 eV lower for 3 of them, by up to 0.3 eV (16%). It moved their changes of work function, which depend strongly on the packing, by about 0.14 eV (12%) on average, and by up to 1.6 eV. Finer k-points moved 16 layers' energies by at most 0.02 eV (0.3% on average). The layer is a perfect crystal with at most three molecules in its cell, on a flat face. So small a cell can space the heads unevenly, which overstates a layer's crowding. A real layer has disordered chains, domains and pinholes, and may rebuild the face, as thiolates do on Cu, Ag and Au by binding adatoms. The search started from the stated form of the head, with acidic protons free to move, so another form may be lower. No barrier to forming the layer, or to its falling apart, was calculated. The energies leave out the entropy that a gas loses on binding, and any solvent, so they don't by themselves say which density forms. ", "face": {"name": "bare Ir(111)", "made": "The slab was cut from the bulk crystal, with 4 atomic layers. The lowest 2 are held at the bulk's places. It keeps the lattice constants of r²SCAN+rVV10, and was relaxed again in each layer's own cell."}, "molecule": {"formula": "C₁₁H₂₂S", "smiles": "SCCCCCCCCCC=C", "R": "undec-10-enyl"}, "equation": "R–SH → RS* + ½ H₂", "notation": "* marks what is on the face, and a negative energy is downhill from the clean face and the gas. A tilt is from the face's normal, and the thickness runs from the clean face's highest atom to each molecule's highest, both other than H, and is averaged over the cell's molecules. The change of work function is that of the vacuum level over the face, against that under the slab.", "layers": [{"molecules_per_nm²": 5.24, "area_per_molecule_Å²": 19.1, "molecules_in_the_cell": 1, "k_points": "10×10", "energy_of_the_equation_per_molecule_eV": {"rev-vdW-DF2": -2.37, "r²SCAN+rVV10": -2.48, "optB88-vdW": -2.64, "BEEF-vdW": -1.89}, "energy_per_area_in_rev-vdW-DF2_eV_per_nm²": -12.4, "change_of_work_function_eV": {"rev-vdW-DF2": -1.93, "r²SCAN+rVV10": -1.89, "optB88-vdW": -1.89, "BEEF-vdW": -1.76}, "work_function_of_the_clean_slab_eV": {"rev-vdW-DF2": 5.79, "r²SCAN+rVV10": 5.64, "optB88-vdW": 5.77, "BEEF-vdW": 5.72}, "tilt_of_each_tail_degrees": [12], "thickness_Å": 15.3, "gauche_bonds_within_the_cell's_tails": 0, "each_molecule's_bonds_to_the_face_Å": ["S–Ir 2.34, S–Ir 2.34, S–Ir 2.94"], "packings_relaxed_with_the_potential": 52, "DFT's_other_packings_above_it_eV_per_molecule": [0.0, 0.0]}, {"molecules_per_nm²": 4.49, "area_per_molecule_Å²": 22.3, "molecules_in_the_cell": 2, "k_points": "5×9", "energy_of_the_equation_per_molecule_eV": {"rev-vdW-DF2": -2.57, "r²SCAN+rVV10": -2.74, "optB88-vdW": -2.83, "BEEF-vdW": -1.96}, "energy_per_area_in_rev-vdW-DF2_eV_per_nm²": -11.5, "change_of_work_function_eV": {"rev-vdW-DF2": -1.8, "r²SCAN+rVV10": -1.76, "optB88-vdW": -1.75, "BEEF-vdW": -1.63}, "work_function_of_the_clean_slab_eV": {"rev-vdW-DF2": 5.78, "r²SCAN+rVV10": 5.64, "optB88-vdW": 5.77, "BEEF-vdW": 5.72}, "tilt_of_each_tail_degrees": [39, 38], "thickness_Å": 12.9, "gauche_bonds_within_the_cell's_tails": 0, "each_molecule's_bonds_to_the_face_Å": ["S–Ir 2.34, S–Ir 2.35", "S–Ir 2.34, S–Ir 2.38, S–Ir 2.94"], "packings_relaxed_with_the_potential": 80, "DFT's_other_packings_above_it_eV_per_molecule": [0.04, 0.06]}, {"molecules_per_nm²": 3.93, "area_per_molecule_Å²": 25.5, "molecules_in_the_cell": 1, "k_points": "9×9", "energy_of_the_equation_per_molecule_eV": {"rev-vdW-DF2": -2.61, "r²SCAN+rVV10": -2.78, "optB88-vdW": -2.88, "BEEF-vdW": -2.02}, "energy_per_area_in_rev-vdW-DF2_eV_per_nm²": -10.2, "change_of_work_function_eV": {"rev-vdW-DF2": -1.7, "r²SCAN+rVV10": -1.67, "optB88-vdW": -1.65, "BEEF-vdW": -1.55}, "work_function_of_the_clean_slab_eV": {"rev-vdW-DF2": 5.78, "r²SCAN+rVV10": 5.63, "optB88-vdW": 5.76, "BEEF-vdW": 5.72}, "tilt_of_each_tail_degrees": [47], "thickness_Å": 11.4, "gauche_bonds_within_the_cell's_tails": 0, "each_molecule's_bonds_to_the_face_Å": ["S–Ir 2.34, S–Ir 2.35, S–Ir 2.97"], "packings_relaxed_with_the_potential": 69, "DFT's_other_packings_above_it_eV_per_molecule": [0.0, 0.03]}], "between_the_densities": {"molecules_per_nm²_with_the_lowest_energy_per_molecule": {"rev-vdW-DF2": 3.93, "r²SCAN+rVV10": 3.93, "optB88-vdW": 3.93, "BEEF-vdW": 3.93}, "one_density_is_within_0.05_eV_of_the_lowest_in_every_method": true, "energy_of_each_added_molecule_eV": {"from 3.93 to 4.49 per nm²": {"rev-vdW-DF2": -2.3, "r²SCAN+rVV10": -2.4, "optB88-vdW": -2.5, "BEEF-vdW": -1.6}, "from 4.49 to 5.24 per nm²": {"rev-vdW-DF2": -1.2, "r²SCAN+rVV10": -1.0, "optB88-vdW": -1.4, "BEEF-vdW": -1.5}}, "note": "An added molecule's energy is a small difference between two layers, which magnifies their errors several times."}, "structure_of_one_layer": {"molecules_per_nm²": 4.49, "cell_Å": [[-9.488, -2.348, 0.0], [0.0, -4.695, 0.0], [0.0, 0.0, 42.0]], "atoms_Å": ["Ir -2.71 -3.13 1.00 held", "Ir -1.36 -3.91 3.21 held", "Ir -0.01 -4.69 5.41", "Ir -8.17 -3.10 7.57", "Ir 0.00 -3.13 1.00 held", "Ir -8.13 -6.26 3.21 held", "Ir -6.76 -2.33 5.45", "Ir -5.42 -3.13 7.71", "Ir -1.36 -0.78 1.00 held", "Ir 0.00 -1.57 3.21 held", "Ir -8.13 -4.69 5.41", "Ir -6.81 -5.47 7.71", "Ir -6.78 -5.48 1.00 held", "Ir -5.42 -1.57 3.21 held", "Ir -4.07 -2.37 5.45", "Ir -2.73 -3.15 7.73", "Ir -8.13 -3.13 1.00 held", "Ir -6.78 -3.91 3.21 held", "Ir -5.42 -4.70 5.42", "Ir -4.07 -5.52 7.58", "Ir -5.42 -3.13 1.00 held", "Ir -4.07 -3.91 3.21 held", "Ir -2.71 -4.70 5.42", "Ir -1.35 -0.78 7.70", "Ir -4.07 -5.48 1.00 held", "Ir -2.71 -1.57 3.21 held", "Ir -1.37 -2.33 5.44", "Ir 0.03 -3.10 7.59", "S -6.07 -4.34 9.62", "C -7.35 -3.43 10.60", "C -8.17 -4.36 11.48", "C -8.96 -3.56 12.52", "C -9.83 -4.43 13.42", "C -10.53 -3.65 14.53", "C -11.43 -4.51 15.41", "C -12.08 -3.74 16.56", "C -12.96 -4.61 17.47", "C -13.53 -3.85 18.67", "C -14.27 -4.74 19.62", "C -15.50 -4.52 20.10", "H -6.75 -2.71 11.19", "H -8.00 -2.83 9.92", "H -8.86 -4.95 10.84", "H -7.51 -5.08 11.99", "H -8.24 -2.99 13.15", "H -9.58 -2.80 12.01", "H -10.58 -4.95 12.80", "H -9.21 -5.23 13.87", "H -11.13 -2.83 14.08", "H -9.77 -3.15 15.16", "H -12.22 -4.97 14.79", "H -10.84 -5.35 15.82", "H -11.28 -3.27 17.18", "H -12.68 -2.90 16.16", "H -12.36 -5.47 17.84", "H -13.79 -5.04 16.88", "H -12.69 -3.37 19.20", "H -14.19 -3.03 18.33", "H -13.73 -5.64 19.95", "H -16.06 -3.62 19.81", "H -15.98 -5.20 20.80", "S -1.77 -4.22 9.63", "C -2.90 -5.22 10.70", "C -3.51 -4.42 11.83", "C -4.40 -5.31 12.70", "C -5.11 -4.55 13.82", "C -6.01 -5.45 14.68", "C -6.72 -4.71 15.80", "C -7.63 -5.61 16.64", "C -8.36 -4.87 17.75", "C -9.32 -5.78 18.54", "C -10.02 -5.08 19.66", "C -10.09 -5.54 20.92", "H -3.68 -5.68 10.06", "H -2.26 -6.04 11.07", "H -2.71 -3.96 12.45", "H -4.10 -3.58 11.41", "H -5.15 -5.79 12.05", "H -3.79 -6.12 13.13", "H -4.36 -4.07 14.48", "H -5.72 -3.73 13.39", "H -5.40 -6.28 15.10", "H -6.76 -5.94 14.02", "H -5.98 -4.23 16.46", "H -7.32 -3.88 15.37", "H -8.37 -6.10 15.98", "H -7.03 -6.43 17.08", "H -8.93 -4.03 17.32", "H -7.63 -4.41 18.44", "H -10.07 -6.17 17.82", "H -8.77 -6.66 18.92", "H -10.49 -4.12 19.42", "H -9.62 -6.48 21.21", "H -10.62 -4.99 21.70"]}, "run_times": ["rev-vdW-DF2 relaxation of a molecule in VASP, with the learned potential PET-MAD-S choosing the steps, 4 runs (34 atoms): 273 to 756 s each on 32 vCPUs (AMD EPYC).", "single points of a molecule in VASP, in rev-vdW-DF2, optB88-vdW, BEEF-vdW (34 atoms): 406 s on 32 vCPUs (AMD EPYC).", "single points of a molecule in VASP, in r²SCAN+rVV10 (34 atoms): 473 s on 32 vCPUs (Intel Xeon).", "rev-vdW-DF2 relaxation of a molecule in VASP, with the learned potential PET-MAD-S choosing the steps (2 atoms): 160 s on 8 vCPUs (AMD EPYC).", "single points of a molecule in VASP, in rev-vdW-DF2, optB88-vdW, BEEF-vdW (2 atoms): 206 s on 8 vCPUs (AMD EPYC).", "single points of a molecule in VASP, in r²SCAN+rVV10 (2 atoms): 183 s on 8 vCPUs (AMD EPYC).", "search over packings with the learned potential PET-MAD-S and D3, 2 runs (45 to 49 atoms): 189 to 242 s each on 16 vCPUs (AMD EPYC).", "rev-vdW-DF2 relaxation in VASP, with the learned potential PET-MAD-S choosing the steps, 13 runs (12 to 49 atoms): 680 to 3,515 s each on 16 vCPUs (AMD EPYC, Intel Xeon).", "single points in VASP, in rev-vdW-DF2, optB88-vdW, BEEF-vdW, 7 runs (12 to 49 atoms): 1,481 to 3,554 s each on 16 vCPUs (AMD EPYC, Intel Xeon).", "single points in VASP, in r²SCAN+rVV10, 6 runs (12 to 94 atoms): 1,293 to 7,205 s each on 32 vCPUs (AMD EPYC, Intel Xeon).", "single points in VASP, in rev-vdW-DF2, with spin, 2 runs (45 to 49 atoms): 986 to 1,119 s each on 16 vCPUs (AMD EPYC, Intel Xeon).", "search over packings with the learned potential PET-MAD-S and D3 (94 atoms): 733 s on 32 vCPUs (AMD EPYC).", "rev-vdW-DF2 relaxation in VASP, with the learned potential PET-MAD-S choosing the steps, 3 runs (94 atoms): 1,813 to 2,735 s each on 32 vCPUs (AMD EPYC).", "single points in VASP, in rev-vdW-DF2, optB88-vdW, BEEF-vdW (94 atoms): 3,704 s on 32 vCPUs (AMD EPYC).", "single points in VASP, in rev-vdW-DF2, with spin (94 atoms): 1,668 s on 32 vCPUs (AMD EPYC)."]}